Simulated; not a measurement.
{"formula": "RaP2", "space_group": "P2_1/c", "property": "orbital make-up of the electronic states", "method": {"name": "r²SCAN+rVV10, with Löwdin's projections of the states", "program": "our DFT code", "known_error": "In our tests on 61 crystals, our DFT code and VASP agreed within 0.05 eV on a centre and 1 point on a share nine times in ten, but another choice of orbitals often changes a share by 10 to 60% of itself, and typically moves a centre by 0.1 eV, or by 0.3 for an early metal's d and 0.7 for a metal's p."}, "notes": ["Our DFT code projects the states on free atoms' orbitals, made orthogonal by Löwdin's method, and our own script averages over energy, so counts and shares are approximate.", "A shell's centre is the mean energy of the middle 80% of its filled states, over all its element's atoms, and its marks are the means around their 10% and 90% points. Its count includes its share of the bonds, so a formally empty shell has one too.", "Energies are from the valence-band top, and states are counted down to −17 eV. A shell may have gaps between its marks, so its centre is a mean and needn't be a level. Weight in a distant band can pull a mark far out, and the centre too.", "The shares of the highest filled and the lowest empty state are means over any states that are degenerate with them. Those within 0.3 eV can differ, since a flatter band nearby can outweigh that state.", "The rest of the states lies in shells that aren't named, such as most elements' outer s, or in no orbital, as between the atoms. Most metals' empty p shells aren't projected on, so their neighbours' counts and shares take in part of that weight.", "The empty d shell of Ra is projected on for the shares, and not for the counts.", "The d shell of Ra is wide enough to take in part of the neighbours' states, so its weight in the filled states can be too high.", "The values leave out spin–orbit coupling.", "The remaining notes are on the crystal's structure and ground state.", "Nearly all the compounds of Ra from which the hull is built are copies of like elements' compounds, so a missing competing phase is likelier than usual."], "caution": "The crystal's structure or ground state is in some doubt; see the notes after the results.", "structure": {"cell": {"a": 6.527, "b": 12.347, "c": 7.859, "beta": 126.56}, "sites": [["Ra", "2a", 0, 0, 0], ["Ra", "4e", 0.2735, 0.1561, 0.6601], ["P", "4e", 0.1798, 0.7102, 0.3485], ["P", "4e", 0.3212, 0.6253, 0.9781], ["P", "4e", 0.4317, 0.6128, 0.3087]], "relaxed_in": "r²SCAN+rVV10", "starting_structure": "a guess, made by putting other elements into another crystal's structure, with its cell estimated from like compounds, by learned potentials and a fit to DFT's volumes"}, "values": {"filled_shells": {"P 3p": {"electrons_per_atom": 4.0, "centre_eV": -3.29, "lower_mark_eV": -8.9, "upper_mark_eV": -0.8}}, "shares_within_0.3_eV_of_the_valence_band_top_percent": {"P 3p": 79, "Ra 6d": 12, "the rest": 9}, "shares_within_0.3_eV_of_the_conduction_band_bottom_percent": {"Ra 6d": 49, "P 3p": 28, "the rest": 22}, "shares_of_the_highest_filled_state_percent": {"P 3p": 86, "Ra 6d": 7, "the rest": 8}, "shares_of_the_lowest_empty_state_percent": {"Ra 6d": 61, "P 3p": 24, "the rest": 14}}, "ground_state": {"method": "r²SCAN+rVV10", "program": "our DFT code", "energy_above_hull_meV_per_atom": 0, "magnetic_order": "none"}, "notes_on_the_results": {"notes": ["The remaining notes are on the crystal's structure and ground state.", "The crystal's relaxation began in space group Pc with 18 atoms in the primitive cell, and ended within 0.03 Å of the higher symmetry of space group P2_1/c.", "At its size, the gap in r²SCAN+rVV10 is typically 20 to 40% too narrow, by our tests, and can be under half the real one."]}, "run_times": {"this_property": ["Our DFT code, r²SCAN+rVV10 single point with density of states, 2 runs (18 atoms, 75 k-points, 405-point k-mesh for the density of states): 2.9 to 3.4 min each on 16 vCPUs (Intel Xeon).", "Of these, the runs added for the analysis of the shells (methods run: r²SCAN+rVV10) used 46 vCPU-minutes.", "Of these, the runs added for the analysis of the band edges (methods run: r²SCAN+rVV10) used 54 vCPU-minutes.", "A calculation may also rest on runs that weren't added for it."]}}